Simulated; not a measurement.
{"material": "Fm-3m CaO(100) on P2₁/c La₂SiO₅(100)", "family": "junctions of semiconductors and insulators", "design": {"substrate": "La2SiO5", "film": "CaO", "fit": 1}, "method": "One abrupt interface between two stoichiometric slabs in vacuum, at 0 K, with the film strained to the substrate. Indices are on the axes of each space group's standard setting. Each crystal was relaxed beforehand in r²SCAN+rVV10 in VASP. The learned potential PET-MAD ranked its faces and endings, and with D3 chose the arrangement, and but for magnetic metals and some other magnets set the film's thinning and inner displacements and each slab's far face, which DFT holds as they are. r²SCAN+rVV10 in our DFT code (PAW, 480 eV, dipole correction) relaxed up to 6 Å on each side of the interface, and the same atoms of each slab alone, for up to three pairs of endings. The values are those of the pair with the highest work of separation less the cost of its two cuts, which is the potential's less what the bare slabs gain in DFT. Band edges are those of the unstrained bulk crystals in HSE06, plus any spin–orbit shift from r²SCAN in VASP, lined up by the atoms' potentials in each slab's middle, and followed to the interface along any field there.", "check_against_measurements": {"summary": "The valence offsets were compared with published measurements on 103 pairs, whatever face was measured, and the conduction offsets on 40, many of them derived from measured gaps. They were 0.91 and 0.93 eV off (root mean square). Half of the valence offsets were within 0.38 eV, but 19 missed by over 1 eV, and the worst by 3.9 eV. Sorted afterwards, those with a face that is said to be made neutral by a partly filled plane, or with a warning of a field, did no better than predicting no change, and those with a gap of over 6 eV were about 1.2 eV off. The work and the dipole are unchecked. About a fifth of the library was added after this comparison: most of its magnets, ordered alloys and semimetals, every crystal of over 24 atoms, and those with Pr, Nd or a noble gas.", "properties": {"valence offset": {"bar": "missed, with a mean error in a change of 0.92 eV, against a bar of 0.35 and 1.76 for predicting no change", "least_change_taken_as_resolved": "0.95 eV"}, "conduction offset": {"bar": "missed, with a mean error in a change of 0.70 eV, against a bar of 0.35 and 1.42 for predicting no change", "least_change_taken_as_resolved": "0.95 eV"}}}, "known_limit": "Our DFT code often warns that a k-mesh, which is shifted off Γ, lacks the crystal's symmetry. For 107 bulk crystals with that warning, the HSE06 gaps were within 0.1 eV of VASP's. Its effect on the slabs is untested.", "warnings": ["Only those faces of La₂SiO₅ that have small cells were tried, so it may have one of lower energy.", "Nothing tests how far the two crystals would react in time, or whether this interface could be grown. Other faces, endings or oxygen contents can give very different values."], "substrate": {"formula": "La2SiO5", "space_group": "P2_1/c", "lattice_lengths_A": [9.279, 7.502, 7.012], "face": "(100)", "cells_in_the_ending": 1, "outer_planes_before_relaxing": "La₂O₂, O₂ at 0.4 Å, Si₂O₂ at 1.0 Å, O₄ at 2.6 Å", "on_the_relaxed_bare_face": "each element's outermost atom lies at a depth of 0.0 Å for O, 0.1 Å for La and 0.6 Å for Si", "hse06_gap_eV": 6.24, "r2scan_rvv10_gap_without_spin_orbit_coupling_eV": 5.07, "spin_orbit_coupling_included": true, "bare_ionisation_energy_eV": 6.05, "bare_electron_affinity_eV": -0.2}, "film": {"formula": "CaO", "space_group": "Fm-3m", "lattice_lengths_A": [4.793, 4.793, 4.793], "face": "(100)", "cells_in_the_ending": 1, "outer_planes_before_relaxing": "CaO, CaO at 2.4 Å", "on_the_relaxed_bare_face": "each element's outermost atom lies at a depth of 0.0 Å for Ca and 0.0 Å for O", "note": "The lattice lengths are the unstrained crystal's, and the bare levels the strained film's.", "hse06_gap_eV": 5.31, "r2scan_rvv10_gap_without_spin_orbit_coupling_eV": 4.16, "spin_orbit_coupling_included": false, "bare_ionisation_energy_eV": 5.25, "bare_electron_affinity_eV": -0.07}, "fit": "9 cells of CaO(100) on 2 of La₂SiO₅(100), with [01-1] along [01-1], in 105.2 Å² and 336 atoms; the film is strained by +4.3% and −2.5% in the plane and −0.1% along its normal", "values": {"valence_offset_eV": 0.61, "conduction_offset_eV": -0.32, "work_of_separation_J_per_m2": 0.81, "shortest_distance_across_A": 2.4, "interface_dipole_eV": -0.2, "alignment": "straddling (type I), with the lower conduction edge in CaO and the higher valence edge in CaO"}, "standard_errors": {}, "definitions": {"valence_offset_eV": "The film's valence edge less the substrate's.", "conduction_offset_eV": "The film's conduction edge less the substrate's.", "work_of_separation_J_per_m2": "The energy to part the interface into two relaxed slabs, with the film still strained.", "shortest_distance_across_A": "The shortest distance between an atom of the substrate and one of the film.", "interface_dipole_eV": "How far joining raises the film's levels against the substrate's, from where a common vacuum level puts them."}, "search": ["the learned potential PET-MAD, with D3's dispersion, relaxed 32 placings, and has a work of separation of 0.84 J/m² for this one", "La₂SiO₅ ends, before relaxing and in one cell of its face, in La₂O₂, O₂ at 0.4 Å, Si₂O₂ at 1.0 Å, O₄ at 2.6 Å", "CaO ends, before relaxing and in one cell of its face, in CaO, CaO at 2.4 Å"], "other_endings": [], "bonding": "shortest distance across 2.40 Å (Ca–O, the film's atom first); contacts within 1.17 times their covalent radii and 0.7 Å of both atoms' shortest: Ca–O 6.7 per nm² at 2.40–2.72 Å, O–La 4.8 per nm² at 2.45–3.02 Å, Ca–Si 1.9 per nm² at 3.03–3.16 Å, Ca–La 3.8 per nm² at 3.16–3.22 Å", "structure": {"cell_A": [[7.012, 7.502, 0.0], [-7.012, 7.502, 0.0], [0.0, 0.0, 57.6]], "symbols": "O O La La O O Si Si O O O O O O La La La La O O O O O O Si Si O O La La O O O O La La O O Si Si O O O O O O La La La La O O O O O O Si Si O O La La O O O O La La O O Si Si O O O O O O La La La La O O O O O O Si Si O O La La O O O O La La O O Si Si O O O O O O La La La La O O O O O O Si Si O O La La O O O O La La O O Si Si O O O O O O La La La La O O O O O O Si Si O O La La O O O O La La O O Si Si O O O O O O La La La La O O O O O O Si Si O O La La O O Ca O Ca O Ca O Ca O Ca O Ca O Ca O Ca O Ca O Ca O Ca O Ca O Ca O Ca O Ca O Ca O Ca O Ca O Ca O Ca O Ca O Ca O Ca O Ca O Ca O Ca O Ca O Ca O Ca O Ca O Ca O Ca O Ca O Ca O Ca O Ca O Ca O Ca O Ca O Ca O Ca O Ca O Ca O Ca O Ca O Ca O Ca O Ca O Ca O Ca O Ca O Ca O Ca O Ca O Ca O Ca O Ca O Ca O Ca O Ca O Ca O Ca O Ca O Ca O Ca O Ca O Ca O Ca O Ca O Ca O Ca O Ca O", "substrate_atoms": 192, "positions_from_the_learned_potential_A": [[-3.82, 9.56, 7.14], [-0.32, 9.19, 7.15], [3.08, 4.42, 7.12], [-0.43, 14.33, 7.11], [-1.63, 11.69, 7.1], [1.88, 7.06, 7.1], [-4.02, 8.07, 7.73], [-0.51, 10.67, 7.73], [0.81, 4.18, 7.76], [4.32, 7.07, 7.76], [-4.26, 8.32, 9.37], [-0.76, 10.43, 9.38], [3.13, 4.63, 9.37], [-0.37, 14.11, 9.37], [0.79, 4.69, 10.25], [4.3, 6.56, 10.25], [-2.99, 10.24, 10.5], [0.52, 1.01, 10.49], [1.76, 2.82, 11.38], [-1.75, 8.43, 11.38], [2.02, 6.49, 11.45], [-1.49, 12.26, 11.45], [-2.89, 10.72, 12.96], [-6.4, 8.03, 12.96], [1.83, 6.92, 13.01], [-1.68, 11.84, 13.01], [-0.41, 10.97, 13.59], [-3.92, 7.78, 13.59], [1.92, 2.6, 13.81], [-1.58, 8.66, 13.81], [1.59, 5.65, 13.97], [5.09, 5.61, 13.97], [0.29, 1.86, 15.6], [-3.22, 9.4, 15.6], [-0.05, 12.41, 15.76], [3.46, 6.35, 15.76], [2.29, 4.03, 15.97], [5.79, 7.22, 15.97], [0.05, 0.58, 16.55], [-3.46, 10.67, 16.55], [-2.25, 11.78, 16.6], [1.26, 6.97, 16.6], [-0.15, 8.5, 18.13], [-3.66, 10.26, 18.13], [0.12, 4.7, 18.18], [3.62, 6.55, 18.18], [-2.15, 12.19, 19.08], [1.36, 6.57, 19.08], [1.06, 2.82, 19.28], [-2.44, 8.44, 19.28], [-1.2, 10.3, 20.17], [-4.71, 8.45, 20.17], [6.07, 6.51, 20.23], [2.57, 4.74, 20.23], [1.16, 3.22, 21.75], [-2.35, 8.03, 21.75], [5.88, 6.92, 21.8], [2.37, 4.34, 21.8], [-3.38, 10.97, 22.38], [0.13, 0.28, 22.38], [-1.04, 10.1, 22.6], [-4.55, 8.66, 22.6], [-1.37, 13.15, 22.76], [2.13, 5.61, 22.76], [-2.68, 9.36, 24.39], [0.83, 1.89, 24.39], [4.0, 4.91, 24.55], [0.5, 6.35, 24.55], [-0.67, 11.53, 24.77], [2.83, 7.22, 24.77], [-2.91, 8.09, 25.35], [0.59, 3.17, 25.35], [1.8, 4.28, 25.4], [5.31, 6.97, 25.4], [-3.12, 8.48, 26.91], [0.37, 2.76, 26.92], [4.16, 4.68, 26.96], [0.68, 6.57, 26.98], [1.89, 4.74, 27.87], [5.36, 6.53, 27.83], [-1.91, 10.29, 28.03], [-5.44, 8.43, 28.05], [-4.25, 10.29, 28.88], [-0.65, 8.44, 28.9], [3.14, 6.55, 29.08], [-0.4, 12.17, 28.97], [-1.9, 10.71, 30.51], [-5.37, 7.99, 30.55], [2.86, 6.75, 30.72], [-0.62, 11.74, 30.54], [0.39, 3.24, 31.41], [-2.94, 8.12, 31.17], [-4.26, 10.33, 31.2], [-0.57, 8.44, 31.22], [2.53, 5.29, 31.34], [-0.73, 13.03, 31.48], [3.19, 9.56, 7.14], [-0.32, 1.68, 7.15], [-3.93, 4.42, 7.12], [-0.43, 6.83, 7.11], [-1.63, 4.18, 7.1], [-5.14, 7.06, 7.1], [3.0, 8.07, 7.73], [-0.51, 3.17, 7.73], [0.81, 11.68, 7.76], [-2.7, 7.07, 7.76], [2.75, 8.32, 9.37], [-0.76, 2.93, 9.38], [-3.88, 4.63, 9.37], [-0.37, 6.61, 9.37], [0.79, 12.2, 10.25], [-2.71, 6.56, 10.25], [4.02, 10.24, 10.5], [0.52, 8.51, 10.49], [1.76, 10.32, 11.38], [5.26, 8.43, 11.38], [-4.99, 6.49, 11.45], [-1.49, 4.76, 11.45], [-2.89, 3.22, 12.96], [0.61, 8.03, 12.96], [-5.18, 6.92, 13.01], [-1.68, 4.34, 13.01], [-0.41, 3.47, 13.59], [3.09, 7.78, 13.59], [1.92, 10.1, 13.81], [5.43, 8.66, 13.81], [1.59, 13.15, 13.97], [-1.92, 5.61, 13.97], [0.29, 9.36, 15.6], [3.79, 9.4, 15.6], [-0.05, 4.91, 15.76], [-3.55, 6.35, 15.76], [2.29, 11.53, 15.97], [-1.22, 7.22, 15.97], [0.05, 8.09, 16.55], [3.55, 10.67, 16.55], [-2.25, 4.28, 16.6], [-5.75, 6.97, 16.6], [-0.15, 0.99, 18.13], [3.36, 10.26, 18.13], [0.12, 12.2, 18.18], [-3.39, 6.55, 18.18], [-2.15, 4.69, 19.08], [-5.66, 6.57, 19.08], [1.06, 10.32, 19.28], [4.57, 8.44, 19.28], [-1.2, 2.8, 20.17], [2.3, 8.45, 20.17], [-0.94, 6.51, 20.23], [2.57, 12.25, 20.23], [1.16, 10.72, 21.75], [4.66, 8.03, 21.75], [-1.13, 6.92, 21.8], [2.37, 11.84, 21.8], [3.64, 10.97, 22.38], [0.13, 7.78, 22.38], [-1.04, 2.6, 22.6], [2.47, 8.66, 22.6], [-1.37, 5.65, 22.76], [-4.88, 5.61, 22.76], [4.34, 9.36, 24.39], [0.83, 9.4, 24.39], [-3.01, 4.91, 24.55], [0.5, 13.85, 24.55], [-0.67, 4.03, 24.77], [-4.18, 7.22, 24.77], [4.1, 8.09, 25.35], [0.59, 10.67, 25.35], [1.8, 11.78, 25.4], [-1.7, 6.97, 25.4], [3.91, 8.51, 26.92], [0.43, 10.26, 26.92], [-2.82, 4.68, 27.0], [0.65, 14.04, 26.96], [1.92, 12.22, 27.83], [-1.56, 6.51, 27.86], [-1.87, 2.86, 28.25], [1.68, 8.45, 28.18], [2.83, 10.39, 29.03], [-0.74, 0.88, 28.97], [-3.81, 6.6, 29.04], [-0.24, 4.7, 29.16], [-2.0, 3.67, 30.65], [1.69, 7.93, 30.69], [-4.02, 7.04, 30.61], [-0.54, 4.45, 30.79], [0.56, 10.77, 31.11], [4.13, 7.48, 31.43], [2.88, 10.82, 31.39], [6.39, 7.91, 31.31], [-4.24, 5.74, 31.53], [-0.64, 5.89, 31.52], [2.11, 6.91, 50.5], [-0.23, 6.91, 50.47], [-0.23, 6.91, 48.15], [2.11, 6.91, 48.14], [2.11, 6.91, 45.76], [-0.23, 6.91, 45.76], [-0.23, 6.91, 43.37], [2.11, 6.91, 43.37], [2.11, 6.91, 40.98], [-0.23, 6.91, 40.98], [-0.23, 6.91, 38.58], [2.11, 6.91, 38.58], [2.13, 6.87, 36.26], [-0.23, 6.94, 36.26], [-0.25, 6.71, 33.89], [2.1, 6.91, 34.01], [4.45, 9.41, 50.5], [2.11, 9.41, 50.47], [2.11, 9.42, 48.15], [4.45, 9.41, 48.14], [4.45, 9.41, 45.76], [2.11, 9.41, 45.76], [2.11, 9.41, 43.37], [4.45, 9.41, 43.37], [4.45, 9.41, 40.98], [2.11, 9.41, 40.98], [2.11, 9.41, 38.58], [4.45, 9.41, 38.58], [4.46, 9.43, 36.16], [2.1, 9.38, 36.22], [2.11, 9.21, 33.98], [4.4, 9.64, 33.69], [-0.23, 4.41, 50.5], [-2.56, 4.41, 50.47], [-2.56, 4.41, 48.15], [-0.23, 4.41, 48.14], [-0.23, 4.41, 45.76], [-2.56, 4.41, 45.76], [-2.56, 4.41, 43.37], [-0.23, 4.41, 43.37], [-0.23, 4.41, 40.98], [-2.56, 4.41, 40.98], [-2.56, 4.41, 38.58], [-0.23, 4.41, 38.58], [-0.22, 4.43, 36.3], [-2.59, 4.41, 36.22], [-2.51, 4.55, 33.88], [-0.22, 4.46, 34.11], [-2.56, 11.91, 50.5], [2.11, 4.41, 50.47], [2.11, 4.41, 48.15], [-2.56, 11.91, 48.14], [-2.56, 11.91, 45.76], [2.11, 4.41, 45.76], [2.11, 4.41, 43.37], [-2.56, 11.91, 43.37], [-2.56, 11.91, 40.98], [2.11, 4.41, 40.98], [2.11, 4.41, 38.58], [-2.56, 11.91, 38.58], [-2.54, 11.91, 36.17], [2.13, 4.4, 36.22], [2.08, 4.59, 33.78], [-2.57, 11.8, 33.87], [-0.23, 14.41, 50.5], [4.45, 6.91, 50.47], [4.45, 6.91, 48.15], [-0.23, 14.41, 48.14], [-0.23, 14.41, 45.76], [4.45, 6.91, 45.76], [4.45, 6.91, 43.37], [-0.23, 14.41, 43.37], [-0.23, 14.41, 40.98], [4.45, 6.91, 40.98], [4.45, 6.91, 38.58], [-0.23, 14.41, 38.58], [-0.23, 14.45, 36.09], [4.47, 6.93, 36.13], [4.39, 6.75, 33.69], [6.79, 7.28, 33.64], [-4.9, 9.41, 50.5], [-0.23, 1.91, 50.47], [-0.23, 1.91, 48.15], [-4.9, 9.41, 48.14], [-4.9, 9.41, 45.76], [-0.23, 1.91, 45.76], [-0.23, 1.91, 43.37], [-4.9, 9.41, 43.37], [-4.9, 9.41, 40.98], [-0.23, 1.91, 40.98], [-0.23, 1.91, 38.58], [-4.9, 9.41, 38.58], [-4.91, 9.44, 36.18], [-0.22, 1.94, 36.19], [-0.2, 2.22, 33.86], [-4.84, 9.52, 33.64], [-0.23, 9.41, 50.5], [-2.56, 9.41, 50.47], [-2.56, 9.42, 48.15], [-0.23, 9.41, 48.14], [-0.23, 9.41, 45.76], [-2.56, 9.41, 45.76], [-2.56, 9.41, 43.37], [-0.23, 9.41, 43.37], [-0.23, 9.41, 40.98], [-2.56, 9.41, 40.98], [-2.56, 9.41, 38.58], [-0.23, 9.41, 38.58], [-0.23, 9.38, 36.22], [-2.56, 9.4, 36.22], [-2.58, 9.32, 33.95], [-0.26, 9.23, 33.63], [2.11, 11.91, 50.5], [-0.23, 11.91, 50.47], [-0.23, 11.92, 48.15], [2.11, 11.91, 48.14], [2.11, 11.91, 45.76], [-0.23, 11.91, 45.76], [-0.23, 11.91, 43.37], [2.11, 11.91, 43.37], [2.11, 11.91, 40.98], [-0.23, 11.91, 40.98], [-0.23, 11.91, 38.58], [2.11, 11.91, 38.58], [2.08, 11.9, 36.14], [-0.22, 11.88, 36.09], [-0.24, 11.76, 33.56], [2.11, 11.66, 33.77], [-2.56, 6.91, 50.5], [-4.9, 6.91, 50.47], [-4.9, 6.91, 48.15], [-2.56, 6.91, 48.14], [-2.56, 6.91, 45.76], [-4.9, 6.91, 45.76], [-4.9, 6.91, 43.37], [-2.56, 6.91, 43.37], [-2.56, 6.91, 40.98], [-4.9, 6.91, 40.98], [-4.9, 6.91, 38.58], [-2.56, 6.91, 38.58], [-2.59, 6.9, 36.25], [-4.94, 6.91, 36.11], [-4.84, 6.88, 33.66], [-2.57, 6.94, 34.03]], "relaxed_positions_A": [[-3.82, 9.56, 7.14], [-0.32, 9.19, 7.15], [3.08, 4.42, 7.12], [-0.43, 14.33, 7.11], [-1.63, 11.69, 7.1], [1.88, 7.06, 7.1], [-4.02, 8.07, 7.73], [-0.51, 10.67, 7.73], [0.81, 4.18, 7.76], [4.32, 7.07, 7.76], [-4.26, 8.32, 9.37], [-0.76, 10.43, 9.38], [3.13, 4.63, 9.37], [-0.37, 14.11, 9.37], [0.79, 4.69, 10.25], [4.3, 6.56, 10.25], [-2.99, 10.24, 10.5], [0.52, 1.01, 10.49], [1.76, 2.82, 11.38], [-1.75, 8.43, 11.38], [2.02, 6.49, 11.45], [-1.49, 12.26, 11.45], [-2.89, 10.72, 12.96], [-6.4, 8.03, 12.96], [1.83, 6.92, 13.01], [-1.68, 11.84, 13.01], [-0.41, 10.97, 13.59], [-3.92, 7.78, 13.59], [1.92, 2.6, 13.81], [-1.58, 8.66, 13.81], [1.59, 5.65, 13.97], [5.09, 5.61, 13.97], [0.29, 1.86, 15.6], [-3.22, 9.4, 15.6], [-0.05, 12.41, 15.76], [3.46, 6.35, 15.76], [2.29, 4.03, 15.97], [5.79, 7.22, 15.97], [0.05, 0.58, 16.55], [-3.46, 10.67, 16.55], [-2.25, 11.78, 16.6], [1.26, 6.97, 16.6], [-0.15, 8.5, 18.13], [-3.66, 10.26, 18.13], [0.12, 4.7, 18.18], [3.62, 6.55, 18.18], [-2.15, 12.19, 19.08], [1.36, 6.57, 19.08], [1.06, 2.82, 19.28], [-2.44, 8.44, 19.28], [-1.2, 10.3, 20.17], [-4.71, 8.45, 20.17], [6.07, 6.51, 20.23], [2.57, 4.74, 20.23], [1.16, 3.22, 21.75], [-2.35, 8.03, 21.75], [5.88, 6.92, 21.8], [2.37, 4.34, 21.8], [-3.38, 10.97, 22.38], [0.13, 0.28, 22.38], [-1.04, 10.1, 22.6], [-4.55, 8.66, 22.6], [-1.37, 13.15, 22.76], [2.13, 5.61, 22.76], [-2.68, 9.36, 24.39], [0.83, 1.89, 24.39], [4.0, 4.91, 24.55], [0.5, 6.35, 24.55], [-0.67, 11.53, 24.77], [2.83, 7.22, 24.77], [-2.91, 8.09, 25.35], [0.59, 3.17, 25.35], [1.8, 4.28, 25.4], [5.31, 6.97, 25.4], [-3.12, 8.48, 26.92], [0.37, 2.76, 26.92], [4.16, 4.68, 26.96], [0.68, 6.59, 26.98], [1.89, 4.73, 27.87], [5.36, 6.54, 27.82], [-1.91, 10.29, 28.04], [-5.43, 8.43, 28.06], [-4.24, 10.3, 28.89], [-0.64, 8.43, 28.9], [3.14, 6.55, 29.07], [-0.39, 12.19, 28.99], [-1.9, 10.71, 30.52], [-5.37, 7.99, 30.55], [2.86, 6.75, 30.72], [-0.63, 11.75, 30.56], [0.4, 3.25, 31.43], [-2.94, 8.12, 31.19], [-4.26, 10.34, 31.22], [-0.57, 8.43, 31.23], [2.54, 5.29, 31.33], [-0.76, 13.03, 31.51], [3.19, 9.56, 7.14], [-0.32, 1.68, 7.15], [-3.93, 4.42, 7.12], [-0.43, 6.83, 7.11], [-1.63, 4.18, 7.1], [-5.14, 7.06, 7.1], [3.0, 8.07, 7.73], [-0.51, 3.17, 7.73], [0.81, 11.68, 7.76], [-2.7, 7.07, 7.76], [2.75, 8.32, 9.37], [-0.76, 2.93, 9.38], [-3.88, 4.63, 9.37], [-0.37, 6.61, 9.37], [0.79, 12.2, 10.25], [-2.71, 6.56, 10.25], [4.02, 10.24, 10.5], [0.52, 8.51, 10.49], [1.76, 10.32, 11.38], [5.26, 8.43, 11.38], [-4.99, 6.49, 11.45], [-1.49, 4.76, 11.45], [-2.89, 3.22, 12.96], [0.61, 8.03, 12.96], [-5.18, 6.92, 13.01], [-1.68, 4.34, 13.01], [-0.41, 3.47, 13.59], [3.09, 7.78, 13.59], [1.92, 10.1, 13.81], [5.43, 8.66, 13.81], [1.59, 13.15, 13.97], [-1.92, 5.61, 13.97], [0.29, 9.36, 15.6], [3.79, 9.4, 15.6], [-0.05, 4.91, 15.76], [-3.55, 6.35, 15.76], [2.29, 11.53, 15.97], [-1.22, 7.22, 15.97], [0.05, 8.09, 16.55], [3.55, 10.67, 16.55], [-2.25, 4.28, 16.6], [-5.75, 6.97, 16.6], [-0.15, 0.99, 18.13], [3.36, 10.26, 18.13], [0.12, 12.2, 18.18], [-3.39, 6.55, 18.18], [-2.15, 4.69, 19.08], [-5.66, 6.57, 19.08], [1.06, 10.32, 19.28], [4.57, 8.44, 19.28], [-1.2, 2.8, 20.17], [2.3, 8.45, 20.17], [-0.94, 6.51, 20.23], [2.57, 12.25, 20.23], [1.16, 10.72, 21.75], [4.66, 8.03, 21.75], [-1.13, 6.92, 21.8], [2.37, 11.84, 21.8], [3.64, 10.97, 22.38], [0.13, 7.78, 22.38], [-1.04, 2.6, 22.6], [2.47, 8.66, 22.6], [-1.37, 5.65, 22.76], [-4.88, 5.61, 22.76], [4.34, 9.36, 24.39], [0.83, 9.4, 24.39], [-3.01, 4.91, 24.55], [0.5, 13.85, 24.55], [-0.67, 4.03, 24.77], [-4.18, 7.22, 24.77], [4.1, 8.09, 25.35], [0.59, 10.67, 25.35], [1.8, 11.78, 25.4], [-1.7, 6.97, 25.4], [3.91, 8.51, 26.93], [0.42, 10.26, 26.92], [-2.82, 4.67, 27.0], [0.65, 14.06, 26.97], [1.91, 12.22, 27.83], [-1.56, 6.52, 27.86], [-1.87, 2.86, 28.26], [1.67, 8.45, 28.18], [2.82, 10.4, 29.03], [-0.74, 0.88, 28.98], [-3.81, 6.58, 29.05], [-0.24, 4.69, 29.16], [-1.99, 3.66, 30.67], [1.69, 7.93, 30.69], [-4.01, 7.03, 30.62], [-0.54, 4.46, 30.8], [0.55, 10.78, 31.15], [4.12, 7.49, 31.43], [2.88, 10.83, 31.4], [6.39, 7.91, 31.33], [-4.24, 5.74, 31.56], [-0.63, 5.9, 31.52], [2.12, 6.9, 50.53], [-0.22, 6.9, 50.5], [-0.22, 6.9, 48.17], [2.11, 6.9, 48.16], [2.11, 6.9, 45.79], [-0.22, 6.9, 45.79], [-0.22, 6.9, 43.39], [2.11, 6.9, 43.39], [2.11, 6.9, 41.0], [-0.22, 6.9, 41.0], [-0.22, 6.9, 38.6], [2.11, 6.9, 38.6], [2.14, 6.86, 36.28], [-0.22, 6.93, 36.27], [-0.25, 6.71, 33.91], [2.11, 6.89, 34.03], [4.45, 9.4, 50.53], [2.11, 9.4, 50.5], [2.11, 9.41, 48.17], [4.45, 9.4, 48.16], [4.45, 9.4, 45.79], [2.11, 9.4, 45.79], [2.11, 9.4, 43.39], [4.45, 9.4, 43.39], [4.45, 9.4, 41.0], [2.11, 9.4, 41.0], [2.11, 9.4, 38.6], [4.45, 9.4, 38.6], [4.47, 9.42, 36.18], [2.11, 9.37, 36.24], [2.12, 9.19, 34.0], [4.41, 9.64, 33.71], [-0.22, 4.4, 50.53], [-2.56, 4.4, 50.5], [-2.56, 4.4, 48.17], [-0.22, 4.4, 48.16], [-0.22, 4.4, 45.79], [-2.56, 4.4, 45.79], [-2.56, 4.4, 43.39], [-0.22, 4.4, 43.39], [-0.22, 4.4, 41.0], [-2.56, 4.4, 41.0], [-2.56, 4.4, 38.6], [-0.22, 4.4, 38.6], [-0.22, 4.43, 36.33], [-2.59, 4.4, 36.24], [-2.51, 4.54, 33.91], [-0.23, 4.46, 34.13], [-2.56, 11.9, 50.53], [2.11, 4.4, 50.5], [2.11, 4.4, 48.17], [-2.56, 11.9, 48.16], [-2.56, 11.9, 45.79], [2.11, 4.4, 45.79], [2.11, 4.4, 43.39], [-2.56, 11.9, 43.39], [-2.56, 11.9, 41.0], [2.11, 4.4, 41.0], [2.11, 4.4, 38.6], [-2.56, 11.9, 38.6], [-2.53, 11.9, 36.19], [2.13, 4.39, 36.24], [2.07, 4.58, 33.81], [-2.57, 11.78, 33.89], [-0.22, 14.4, 50.53], [4.45, 6.9, 50.5], [4.45, 6.9, 48.17], [-0.22, 14.4, 48.16], [-0.22, 14.4, 45.79], [4.45, 6.9, 45.79], [4.45, 6.9, 43.39], [-0.22, 14.4, 43.39], [-0.22, 14.4, 41.0], [4.45, 6.9, 41.0], [4.45, 6.9, 38.6], [-0.22, 14.4, 38.6], [-0.22, 14.45, 36.11], [4.48, 6.91, 36.15], [4.4, 6.72, 33.68], [6.8, 7.3, 33.67], [-4.9, 9.4, 50.53], [-0.22, 1.9, 50.5], [-0.22, 1.9, 48.17], [-4.9, 9.4, 48.16], [-4.9, 9.4, 45.79], [-0.22, 1.9, 45.79], [-0.22, 1.9, 43.39], [-4.9, 9.4, 43.39], [-4.9, 9.4, 41.0], [-0.22, 1.9, 41.0], [-0.22, 1.9, 38.6], [-4.9, 9.4, 38.6], [-4.9, 9.43, 36.2], [-0.21, 1.94, 36.21], [-0.2, 2.22, 33.88], [-4.83, 9.52, 33.65], [-0.22, 9.4, 50.53], [-2.56, 9.4, 50.5], [-2.56, 9.41, 48.17], [-0.22, 9.4, 48.16], [-0.22, 9.4, 45.79], [-2.56, 9.4, 45.79], [-2.56, 9.4, 43.39], [-0.22, 9.4, 43.39], [-0.22, 9.4, 41.0], [-2.56, 9.4, 41.0], [-2.56, 9.4, 38.6], [-0.22, 9.4, 38.6], [-0.23, 9.37, 36.24], [-2.56, 9.39, 36.24], [-2.57, 9.31, 33.98], [-0.26, 9.21, 33.65], [2.12, 11.9, 50.53], [-0.22, 11.9, 50.5], [-0.22, 11.91, 48.17], [2.11, 11.9, 48.16], [2.11, 11.9, 45.79], [-0.22, 11.9, 45.79], [-0.22, 11.9, 43.39], [2.11, 11.9, 43.39], [2.11, 11.9, 41.0], [-0.22, 11.9, 41.0], [-0.22, 11.9, 38.6], [2.11, 11.9, 38.6], [2.08, 11.89, 36.16], [-0.21, 11.87, 36.11], [-0.22, 11.73, 33.56], [2.11, 11.64, 33.79], [-2.56, 6.9, 50.53], [-4.9, 6.9, 50.5], [-4.9, 6.9, 48.17], [-2.56, 6.9, 48.16], [-2.56, 6.9, 45.79], [-4.9, 6.9, 45.79], [-4.9, 6.9, 43.39], [-2.56, 6.9, 43.39], [-2.56, 6.9, 41.0], [-4.9, 6.9, 41.0], [-4.9, 6.9, 38.6], [-2.56, 6.9, 38.6], [-2.59, 6.89, 36.28], [-4.93, 6.91, 36.14], [-4.84, 6.89, 33.67], [-2.57, 6.93, 34.06]], "largest_force_eV_per_A": 0.056}, "run_times": ["structure search with the learned potential PET-MAD and D3 (336 atoms): 1,339 s on 16 vCPUs (AMD EPYC).", "r²SCAN+rVV10 potentials and edges of a bulk crystal in our DFT code, 2 runs (2 to 32 atoms): 4 to 19 s each on 16 vCPUs (AMD EPYC, Intel Xeon).", "HSE06 band edges of a bulk crystal in our DFT code (32 atoms): 12 s on 60 vCPUs (AMD EPYC).", "HSE06 band edges of a bulk crystal in our DFT code (2 atoms): 9 s on 16 vCPUs (AMD EPYC).", "r²SCAN+rVV10 relaxation of a slab in our DFT code, 3 runs (144 to 336 atoms): 145 to 1,359 s each on 16 vCPUs (AMD EPYC).", "r²SCAN+rVV10 single point of a slab in our DFT code, 3 runs (144 to 336 atoms): 34 to 433 s each on 16 vCPUs (AMD EPYC)."]}